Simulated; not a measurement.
{"material": "I4₁/amd Mg₂NF(001) on P4₂/nmc ZrO₂(001)", "family": "junctions of semiconductors and insulators", "design": {"substrate": "ZrO2 P4_2/nmc", "film": "Mg2NF", "fit": 1}, "method": "One abrupt interface between two stoichiometric slabs in vacuum, at 0 K, with the film strained to the substrate. Indices are on the axes of each space group's standard setting. Each crystal was relaxed beforehand in r²SCAN+rVV10 in VASP. The learned potential PET-MAD ranked its faces and endings, and with D3 chose the arrangement, and but for magnetic metals and some other magnets set the film's thinning and inner displacements and each slab's far face, which DFT holds as they are. r²SCAN+rVV10 in our DFT code (PAW, 480 eV, dipole correction) relaxed up to 6 Å on each side of the interface, and the same atoms of each slab alone, for up to three pairs of endings. The values are those of the pair with the highest work of separation less the cost of its two cuts, which is the potential's less what the bare slabs gain in DFT. Band edges are those of the unstrained bulk crystals in HSE06, plus any spin–orbit shift from r²SCAN in VASP, lined up by the atoms' potentials in each slab's middle, and followed to the interface along any field there.", "check_against_measurements": {"summary": "The valence offsets were compared with published measurements on 103 pairs, whatever face was measured, and the conduction offsets on 40, many of them derived from measured gaps. They were 0.91 and 0.93 eV off (root mean square). Half of the valence offsets were within 0.38 eV, but 19 missed by over 1 eV, and the worst by 3.9 eV. Sorted afterwards, those with a face that is said to be made neutral by a partly filled plane, or with a warning of a field, did no better than predicting no change, and those with a gap of over 6 eV were about 1.2 eV off. The work and the dipole are unchecked. About a fifth of the library was added after this comparison: most of its magnets, ordered alloys and semimetals, every crystal of over 24 atoms, and those with Pr, Nd or a noble gas.", "properties": {"valence offset": {"bar": "missed, with a mean error in a change of 0.92 eV, against a bar of 0.35 and 1.76 for predicting no change", "least_change_taken_as_resolved": "0.95 eV"}, "conduction offset": {"bar": "missed, with a mean error in a change of 0.70 eV, against a bar of 0.35 and 1.42 for predicting no change", "least_change_taken_as_resolved": "0.95 eV"}}}, "known_limit": "Our DFT code often warns that a k-mesh, which is shifted off Γ, lacks the crystal's symmetry. For 107 bulk crystals with that warning, the HSE06 gaps were within 0.1 eV of VASP's. Its effect on the slabs is untested.", "warnings": ["Nothing tests how far the two crystals would react in time, or whether this interface could be grown. Other faces, endings or oxygen contents can give very different values."], "caution": "Some of these results are doubtful; see the notes after them.", "substrate": {"formula": "ZrO2", "space_group": "P4_2/nmc", "lattice_lengths_A": [3.596, 3.596, 5.201], "face": "(001)", "cells_in_the_ending": 1, "outer_planes_before_relaxing": "O, Zr at 1.0 Å, O at 2.1 Å, O at 2.6 Å", "on_the_relaxed_bare_face": "each element's outermost atom lies at a depth of 0.0 Å for O and 0.9 Å for Zr", "hse06_gap_eV": 5.69, "r2scan_rvv10_gap_without_spin_orbit_coupling_eV": 4.58, "spin_orbit_coupling_included": true, "bare_ionisation_energy_eV": 8.9, "bare_electron_affinity_eV": 3.21}, "film": {"formula": "Mg2NF", "space_group": "I4_1/amd", "lattice_lengths_A": [4.156, 4.156, 9.986], "face": "(001)", "cells_in_the_ending": 1, "outer_planes_before_relaxing": "Mg, NF at 0.4 Å, Mg at 0.7 Å, Mg at 2.5 Å", "on_the_relaxed_bare_face": "each element's outermost atom lies at a depth of 0.0 Å for F, 0.1 Å for Mg and 0.6 Å for N", "note": "The lattice lengths are the unstrained crystal's, and the bare levels the strained film's.", "hse06_gap_eV": 3.67, "r2scan_rvv10_gap_without_spin_orbit_coupling_eV": 2.93, "spin_orbit_coupling_included": false, "bare_ionisation_energy_eV": 4.41, "bare_electron_affinity_eV": 0.73}, "fit": "4 cells of Mg₂NF(001) on 5 of ZrO₂(001), with [100] along [120], in 64.7 Å² and 233 atoms; the film is strained by −3.3% and −3.3% in the plane and +3.0% along its normal", "values": {"valence_offset_eV": 3.93, "conduction_offset_eV": 1.91, "work_of_separation_J_per_m2": 0.84, "shortest_distance_across_A": 2.05, "interface_dipole_eV": -0.57, "alignment": "staggered (type II), with the lower conduction edge in ZrO₂ and the higher valence edge in Mg₂NF"}, "standard_errors": {}, "definitions": {"valence_offset_eV": "The film's valence edge less the substrate's.", "conduction_offset_eV": "The film's conduction edge less the substrate's.", "work_of_separation_J_per_m2": "The energy to part the interface into two relaxed slabs, with the film still strained.", "shortest_distance_across_A": "The shortest distance between an atom of the substrate and one of the film.", "interface_dipole_eV": "How far joining raises the film's levels against the substrate's, from where a common vacuum level puts them."}, "search": ["the learned potential PET-MAD, with D3's dispersion, relaxed 32 placings, and has a work of separation of 1.05 J/m² for this one", "ZrO₂ ends, before relaxing and in one cell of its face, in O, Zr at 1.0 Å, O at 2.1 Å, O at 2.6 Å", "Mg₂NF ends, before relaxing and in one cell of its face, in Mg, NF at 0.4 Å, Mg at 0.7 Å, Mg at 2.5 Å"], "other_endings": [], "bonding": "shortest distance across 2.05 Å (Mg–O, the film's atom first); contacts within 1.17 times their covalent radii and 0.7 Å of both atoms' shortest: Mg–O 7.7 per nm² at 2.05–2.22 Å, F–Zr 3.1 per nm² at 2.22–2.24 Å", "structure": {"cell_A": [[3.596, 7.192, 0.0], [-7.192, 3.596, 0.0], [0.0, 0.0, 51.84]], "symbols": "O Zr O O Zr O O Zr O O Zr O O Zr O O Zr O O Zr O O Zr O O Zr O O Zr O O Zr O O Zr O O Zr O O Zr O O Zr O O Zr O O Zr O O Zr O O Zr O O Zr O O Zr O O Zr O O Zr O O Zr O O Zr O O Zr O O Zr O O Zr O O Zr O O Zr O O Zr O O Zr O O Zr O O Zr O O Zr O Mg N F Mg Mg N F Mg Mg N F Mg Mg N F Mg Mg N F Mg Mg N F Mg Mg N F Mg Mg N F Mg Mg N F Mg Mg N F Mg Mg N F Mg Mg N F Mg Mg N F Mg Mg N F Mg Mg N F Mg Mg N F Mg Mg N F Mg Mg N F Mg Mg N F Mg Mg N F Mg Mg N F Mg Mg N F Mg Mg N F Mg Mg N F Mg Mg N F Mg Mg N F Mg Mg N F Mg Mg N F Mg Mg N F Mg Mg N F Mg Mg N F Mg Mg N F Mg", "substrate_atoms": 105, "positions_from_the_learned_potential_A": [[-1.82, 3.6, 6.58], [-1.81, 5.4, 7.53], [-3.61, 5.4, 8.47], [-1.81, 3.6, 9.2], [-3.61, 3.6, 10.17], [-3.6, 5.4, 11.17], [-1.8, 3.6, 11.78], [-1.8, 5.39, 12.79], [-3.6, 5.39, 13.83], [-1.8, 3.6, 14.35], [-3.6, 3.6, 15.39], [-3.6, 5.39, 16.43], [-1.8, 3.6, 16.95], [-1.8, 5.39, 17.99], [-3.59, 5.4, 19.04], [-1.82, 3.61, 19.65], [-3.63, 3.62, 20.59], [-3.79, 5.45, 21.6], [-2.14, 3.64, 22.45], [-1.98, 5.5, 23.2], [-3.86, 5.88, 24.15], [-1.82, 7.2, 6.58], [-1.81, 9.0, 7.53], [-3.61, 9.0, 8.47], [-1.81, 7.2, 9.2], [-3.61, 7.19, 10.17], [-3.6, 8.99, 11.17], [-1.8, 7.19, 11.78], [-1.8, 8.99, 12.79], [-3.6, 8.99, 13.83], [-1.8, 7.19, 14.35], [-3.6, 7.19, 15.39], [-3.6, 8.99, 16.43], [-1.8, 7.19, 16.95], [-1.8, 8.99, 17.99], [-3.59, 9.02, 19.05], [-1.81, 7.22, 19.6], [-3.58, 7.24, 20.59], [-3.87, 8.99, 21.61], [-1.98, 7.3, 22.31], [-1.7, 9.07, 23.27], [-3.56, 8.97, 24.24], [-5.41, 3.6, 6.58], [-5.41, 5.4, 7.53], [-0.02, 1.81, 8.47], [-5.41, 3.6, 9.2], [3.58, 7.19, 10.17], [-0.01, 1.8, 11.17], [-5.4, 3.6, 11.78], [-5.39, 5.39, 12.79], [0.0, 1.8, 13.83], [-5.39, 3.6, 14.35], [0.0, 0.0, 15.39], [0.0, 1.8, 16.43], [-5.39, 3.6, 16.95], [-5.39, 5.39, 17.99], [-0.0, 1.82, 19.03], [-5.41, 3.61, 19.55], [-3.59, 10.75, 20.56], [-0.19, 1.79, 21.6], [-5.52, 3.56, 22.13], [-5.55, 5.35, 23.17], [-0.12, 1.86, 24.21], [1.78, 3.6, 6.58], [1.78, 5.4, 7.53], [-0.02, 5.4, 8.47], [1.78, 3.6, 9.2], [-0.02, 3.6, 10.17], [-0.01, 5.4, 11.17], [1.8, 3.6, 11.78], [1.8, 5.39, 12.79], [0.0, 5.39, 13.83], [-5.39, 7.19, 14.35], [0.0, 3.6, 15.39], [0.0, 5.39, 16.43], [-5.39, 7.19, 16.95], [1.8, 5.39, 17.99], [0.0, 5.39, 19.04], [1.8, 3.62, 19.61], [0.01, 3.64, 20.58], [-0.36, 5.41, 21.58], [1.48, 3.65, 22.35], [1.79, 5.36, 23.32], [-0.24, 5.38, 24.23], [1.78, 7.2, 6.58], [-1.81, 1.8, 7.53], [-3.61, 1.81, 8.47], [1.78, 7.2, 9.2], [-0.02, 7.19, 10.17], [-0.01, 8.99, 11.17], [1.8, 7.19, 11.78], [-1.8, 1.8, 12.79], [-3.6, 1.8, 13.83], [1.8, 7.19, 14.35], [0.0, 7.19, 15.39], [-3.6, 1.8, 16.43], [1.8, 7.19, 16.95], [-1.8, 1.8, 17.99], [-3.6, 1.82, 19.04], [1.77, 7.2, 19.61], [-0.01, 7.18, 20.61], [-0.1, 8.99, 21.62], [1.6, 7.1, 22.34], [-1.82, 1.79, 23.13], [0.09, 8.65, 24.21], [-2.68, 5.47, 45.16], [-4.47, 6.37, 44.67], [-3.58, 3.67, 45.26], [0.02, 6.37, 44.41], [-4.47, 6.37, 42.56], [-5.37, 4.57, 42.16], [-2.68, 5.47, 42.02], [-1.78, 7.27, 41.71], [-5.38, 4.57, 39.98], [-3.58, 3.67, 39.57], [-4.48, 6.37, 39.57], [-2.68, 5.47, 39.16], [-3.58, 3.67, 37.41], [-2.68, 5.47, 37.0], [-5.37, 4.57, 36.99], [-0.88, 4.57, 36.59], [-2.68, 5.47, 34.84], [-4.48, 6.37, 34.42], [-3.58, 3.67, 34.43], [0.02, 6.37, 34.01], [-4.48, 6.37, 32.26], [-5.38, 4.57, 31.85], [-2.68, 5.47, 31.85], [-1.78, 7.27, 31.44], [-5.39, 4.58, 29.69], [-3.57, 3.68, 29.31], [-4.47, 6.37, 29.38], [-2.67, 5.46, 28.91], [-3.5, 3.64, 27.08], [-2.64, 5.46, 26.8], [0.0, 6.41, 26.84], [-0.78, 4.69, 26.11], [0.92, 3.67, 45.16], [-0.88, 4.57, 44.67], [0.02, 1.87, 45.26], [-3.58, 8.17, 44.41], [-0.88, 4.57, 42.56], [-1.78, 2.77, 42.16], [0.92, 3.67, 42.02], [1.82, 5.47, 41.71], [-1.78, 2.77, 39.98], [0.02, 1.87, 39.57], [-0.88, 4.57, 39.57], [0.92, 3.67, 39.16], [0.02, 1.87, 37.41], [0.92, 3.67, 37.0], [-1.78, 2.77, 36.99], [-4.48, 6.37, 36.59], [0.92, 3.67, 34.84], [-0.88, 4.57, 34.42], [0.02, 1.87, 34.43], [-3.58, 8.17, 34.01], [-0.88, 4.57, 32.26], [-1.78, 2.77, 31.85], [0.92, 3.67, 31.85], [1.82, 5.47, 31.44], [-1.76, 2.77, 29.7], [0.02, 1.88, 29.34], [-0.87, 4.57, 29.32], [0.92, 3.58, 28.74], [-0.11, 1.93, 26.34], [1.01, 3.61, 26.59], [-3.59, 8.15, 26.89], [-4.27, 6.47, 26.06], [-0.88, 9.07, 45.16], [-2.68, 9.97, 44.67], [-1.78, 7.27, 45.26], [-1.78, 2.77, 44.41], [-2.68, 9.96, 42.56], [-3.58, 8.17, 42.16], [-0.88, 9.07, 42.02], [-3.58, 3.67, 41.71], [-3.58, 8.17, 39.98], [-1.78, 7.27, 39.57], [-2.68, 9.96, 39.57], [-0.88, 9.07, 39.16], [-1.78, 7.27, 37.41], [-0.88, 9.07, 37.0], [-3.58, 8.17, 36.99], [0.92, 8.17, 36.59], [-0.88, 9.07, 34.84], [-2.68, 9.97, 34.42], [-1.78, 7.27, 34.43], [-1.78, 2.77, 34.01], [-2.68, 9.96, 32.26], [-3.58, 8.17, 31.85], [-0.88, 9.07, 31.85], [-3.58, 3.67, 31.44], [-3.6, 8.17, 29.69], [-1.78, 7.27, 29.35], [-2.69, 9.97, 29.43], [-0.91, 9.1, 28.93], [-1.8, 7.29, 27.24], [-1.0, 9.14, 26.87], [-1.87, 2.85, 26.04], [0.7, 8.19, 26.14], [2.72, 7.27, 45.16], [0.92, 8.17, 44.67], [1.82, 5.47, 45.26], [-5.37, 4.57, 44.41], [0.92, 8.17, 42.56], [0.02, 6.37, 42.16], [2.72, 7.27, 42.02], [0.02, 1.87, 41.71], [0.02, 6.37, 39.98], [1.82, 5.47, 39.57], [0.92, 8.17, 39.57], [2.72, 7.27, 39.16], [1.82, 5.47, 37.41], [2.72, 7.27, 37.0], [0.02, 6.37, 36.99], [-2.68, 9.97, 36.59], [2.71, 7.27, 34.84], [0.92, 8.17, 34.42], [1.82, 5.47, 34.43], [-5.37, 4.57, 34.01], [0.92, 8.17, 32.26], [0.02, 6.37, 31.85], [2.72, 7.27, 31.85], [0.02, 1.87, 31.44], [0.03, 6.36, 29.68], [1.81, 5.47, 29.24], [0.91, 8.17, 29.35], [2.74, 7.35, 28.75], [1.81, 5.48, 27.12], [2.65, 7.3, 26.63], [-5.32, 3.68, 24.66], [-2.83, 9.84, 26.08]], "relaxed_positions_A": [[-1.82, 3.6, 6.58], [-1.81, 5.4, 7.53], [-3.61, 5.4, 8.47], [-1.81, 3.6, 9.2], [-3.61, 3.6, 10.17], [-3.6, 5.4, 11.17], [-1.8, 3.6, 11.78], [-1.8, 5.39, 12.79], [-3.6, 5.39, 13.83], [-1.8, 3.6, 14.35], [-3.6, 3.6, 15.39], [-3.6, 5.39, 16.43], [-1.8, 3.6, 16.95], [-1.8, 5.39, 17.99], [-3.59, 5.38, 19.0], [-1.81, 3.59, 19.63], [-3.63, 3.61, 20.6], [-3.72, 5.44, 21.58], [-2.1, 3.64, 22.45], [-2.0, 5.49, 23.24], [-3.88, 5.91, 24.11], [-1.82, 7.2, 6.58], [-1.81, 9.0, 7.53], [-3.61, 9.0, 8.47], [-1.81, 7.2, 9.2], [-3.61, 7.19, 10.17], [-3.6, 8.99, 11.17], [-1.8, 7.19, 11.78], [-1.8, 8.99, 12.79], [-3.6, 8.99, 13.83], [-1.8, 7.19, 14.35], [-3.6, 7.19, 15.39], [-3.6, 8.99, 16.43], [-1.8, 7.19, 16.95], [-1.8, 8.99, 17.99], [-3.6, 9.0, 19.02], [-1.81, 7.2, 19.58], [-3.58, 7.23, 20.61], [-3.75, 8.98, 21.61], [-1.9, 7.28, 22.3], [-1.7, 9.07, 23.27], [-3.52, 8.92, 24.23], [-5.41, 3.6, 6.58], [-5.41, 5.4, 7.53], [-0.02, 1.81, 8.47], [-5.41, 3.6, 9.2], [3.58, 7.19, 10.17], [-0.01, 1.8, 11.17], [-5.4, 3.6, 11.78], [-5.39, 5.39, 12.79], [0.0, 1.8, 13.83], [-5.39, 3.6, 14.35], [0.0, 0.0, 15.39], [0.0, 1.8, 16.43], [-5.39, 3.6, 16.95], [-5.39, 5.39, 17.99], [-0.0, 1.81, 19.0], [-5.41, 3.6, 19.54], [-3.6, 10.74, 20.57], [-0.16, 1.78, 21.57], [-5.46, 3.57, 22.1], [-5.55, 5.35, 23.16], [-0.09, 1.87, 24.18], [1.78, 3.6, 6.58], [1.78, 5.4, 7.53], [-0.02, 5.4, 8.47], [1.78, 3.6, 9.2], [-0.02, 3.6, 10.17], [-0.01, 5.4, 11.17], [1.8, 3.6, 11.78], [1.8, 5.39, 12.79], [0.0, 5.39, 13.83], [-5.39, 7.19, 14.35], [0.0, 3.6, 15.39], [0.0, 5.39, 16.43], [-5.39, 7.19, 16.95], [1.8, 5.39, 17.99], [0.0, 5.37, 19.01], [1.8, 3.6, 19.6], [0.01, 3.63, 20.59], [-0.34, 5.39, 21.56], [1.54, 3.66, 22.31], [1.78, 5.34, 23.39], [-0.21, 5.38, 24.2], [1.78, 7.2, 6.58], [-1.81, 1.8, 7.53], [-3.61, 1.81, 8.47], [1.78, 7.2, 9.2], [-0.02, 7.19, 10.17], [-0.01, 8.99, 11.17], [1.8, 7.19, 11.78], [-1.8, 1.8, 12.79], [-3.6, 1.8, 13.83], [1.8, 7.19, 14.35], [0.0, 7.19, 15.39], [-3.6, 1.8, 16.43], [1.8, 7.19, 16.95], [-1.8, 1.8, 17.99], [-3.6, 1.81, 19.0], [1.77, 7.18, 19.61], [-0.02, 7.16, 20.63], [-0.03, 8.98, 21.59], [1.67, 7.06, 22.34], [-1.81, 1.76, 23.15], [0.1, 8.62, 24.17], [-2.66, 5.48, 45.16], [-4.46, 6.38, 44.66], [-3.56, 3.68, 45.26], [0.03, 6.38, 44.41], [-4.46, 6.38, 42.56], [-5.36, 4.58, 42.16], [-2.66, 5.48, 42.02], [-1.76, 7.28, 41.71], [-5.36, 4.58, 39.98], [-3.56, 3.68, 39.57], [-4.46, 6.38, 39.57], [-2.66, 5.48, 39.16], [-3.56, 3.68, 37.41], [-2.66, 5.48, 37.0], [-5.36, 4.58, 36.99], [-0.87, 4.58, 36.58], [-2.66, 5.48, 34.84], [-4.46, 6.38, 34.42], [-3.56, 3.68, 34.42], [0.03, 6.38, 34.01], [-4.46, 6.38, 32.26], [-5.36, 4.58, 31.85], [-2.66, 5.48, 31.85], [-1.77, 7.28, 31.44], [-5.37, 4.59, 29.69], [-3.55, 3.69, 29.26], [-4.45, 6.37, 29.29], [-2.65, 5.47, 28.88], [-3.47, 3.65, 27.07], [-2.61, 5.47, 26.7], [0.02, 6.41, 26.79], [-0.75, 4.7, 26.1], [0.93, 3.68, 45.16], [-0.86, 4.58, 44.66], [0.03, 1.88, 45.26], [-3.56, 8.18, 44.41], [-0.86, 4.58, 42.56], [-1.76, 2.78, 42.16], [0.93, 3.68, 42.02], [1.83, 5.48, 41.71], [-1.77, 2.78, 39.98], [0.03, 1.88, 39.57], [-0.87, 4.58, 39.57], [0.93, 3.68, 39.16], [0.03, 1.88, 37.41], [0.93, 3.68, 37.0], [-1.76, 2.78, 36.99], [-4.46, 6.38, 36.58], [0.93, 3.68, 34.84], [-0.87, 4.58, 34.42], [0.03, 1.88, 34.42], [-3.56, 8.18, 34.01], [-0.87, 4.58, 32.26], [-1.77, 2.78, 31.85], [0.93, 3.68, 31.85], [1.83, 5.48, 31.44], [-1.75, 2.78, 29.69], [0.03, 1.89, 29.27], [-0.85, 4.57, 29.22], [0.94, 3.6, 28.74], [-0.09, 1.94, 26.4], [1.04, 3.64, 26.51], [-3.57, 8.16, 26.89], [-4.24, 6.5, 26.04], [-0.86, 9.08, 45.16], [-2.66, 9.97, 44.66], [-1.76, 7.28, 45.26], [-1.76, 2.78, 44.41], [-2.66, 9.97, 42.56], [-3.56, 8.18, 42.16], [-0.87, 9.08, 42.02], [-3.56, 3.68, 41.71], [-3.56, 8.18, 39.98], [-1.77, 7.28, 39.57], [-2.66, 9.97, 39.57], [-0.87, 9.08, 39.16], [-1.76, 7.28, 37.41], [-0.87, 9.08, 37.0], [-3.56, 8.18, 36.99], [0.93, 8.18, 36.58], [-0.87, 9.07, 34.84], [-2.66, 9.97, 34.42], [-1.77, 7.28, 34.42], [-1.76, 2.78, 34.01], [-2.66, 9.97, 32.26], [-3.56, 8.18, 31.85], [-0.87, 9.08, 31.85], [-3.56, 3.68, 31.44], [-3.58, 8.18, 29.69], [-1.77, 7.27, 29.31], [-2.68, 9.99, 29.37], [-0.9, 9.11, 28.91], [-1.77, 7.3, 27.22], [-0.99, 9.15, 26.81], [-1.84, 2.85, 25.99], [0.72, 8.19, 26.13], [2.73, 7.28, 45.16], [0.93, 8.18, 44.66], [1.83, 5.48, 45.26], [-5.36, 4.58, 44.41], [0.93, 8.18, 42.56], [0.03, 6.38, 42.16], [2.73, 7.28, 42.02], [0.03, 1.88, 41.71], [0.03, 6.38, 39.98], [1.83, 5.48, 39.57], [0.93, 8.18, 39.57], [2.73, 7.28, 39.16], [1.83, 5.48, 37.41], [2.73, 7.28, 37.0], [0.03, 6.38, 36.99], [-2.66, 9.97, 36.58], [2.73, 7.28, 34.84], [0.93, 8.18, 34.42], [1.83, 5.48, 34.42], [-5.36, 4.58, 34.01], [0.93, 8.18, 32.26], [0.03, 6.38, 31.85], [2.73, 7.28, 31.85], [0.03, 1.88, 31.44], [0.04, 6.37, 29.68], [1.83, 5.48, 29.21], [0.92, 8.19, 29.28], [2.74, 7.35, 28.75], [1.83, 5.49, 27.12], [2.65, 7.3, 26.56], [-5.32, 3.68, 24.61], [-2.82, 9.83, 26.08]], "largest_force_eV_per_A": 0.032}, "notes_on_the_results": {"warnings": ["In the slab of Mg₂NF, the elements' potentials have shifted from the bulk's by amounts that differ by 0.27 eV, and their mean places its edges.", "The joined cell has rearranged, moving an atom of F in Mg₂NF by 2.3 Å, and another search could end elsewhere.", "The crystals have begun to react or mix, and the values include that. These atoms have lost at least half of their shortest bonds to their own crystal, and are bonded to the other: 1 F of Mg₂NF (from Mg to Zr)."]}, "run_times": ["structure search with the learned potential PET-MAD and D3 (233 atoms): 435 s on 16 vCPUs (AMD EPYC).", "r²SCAN+rVV10 potentials and edges of a bulk crystal in our DFT code, 2 runs (6 to 8 atoms): 4 s each on 16 vCPUs (AMD EPYC).", "HSE06 band edges of a bulk crystal in our DFT code, 2 runs (6 to 8 atoms): 4 to 6 s each on 16 vCPUs (AMD EPYC).", "r²SCAN+rVV10 relaxation of a slab in our DFT code, 3 runs (105 to 233 atoms): 63 to 798 s each on 16 vCPUs (Intel Xeon).", "r²SCAN+rVV10 single point of a slab in our DFT code, 3 runs (105 to 233 atoms): 105 to 389 s each on 16 vCPUs (AMD EPYC, Intel Xeon)."]}